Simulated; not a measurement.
{"reaction": "NiCl2 + SiH3 → NiCl + SiH3Cl", "what": "Abstraction in the gas: SiH3 takes Cl from Ni.", "about": "One reaction of two uncharged molecules in the gas. The first is a precursor for atomic layer or chemical vapour deposition, a fragment of one or the product of its earlier exchanges, and the other a co-reactant, etchant, by-product or radical that it may meet. Such reactions run where doses overlap, and are only analogues of those on a surface. The reaction was listed by rule, so the same pair may react faster in another way, and its molecules may never have been made. Each is taken as a monomer, though some, such as BH3 and many of Al's, dimerise. Formulas show which atoms are joined, and no multiple bonds.", "method": {"program": "PySCF 2.15.1, in Gaussian basis sets with density fitting. Elements beyond Kr have scalar-relativistic core potentials, and lighter ones no relativity.", "search": "The learned potential OrbMol-v2 searched each molecule's shapes, conformers and spins. It sought the path from random guesses with the bonds half made, and by drawing the free molecules together, and followed each saddle down on both sides. Isomers of one complex are taken to interconvert freely.", "structures": "The lowest few forms of each molecule and the lowest path's saddles were relaxed in ωB97X-D3(BJ), in def2-TZVP with def2-SVP on C and H. So were that path's intermediates, and the reactants' complex and the deepest one where the potential binds them by over 34 kJ/mol, in one whole spin. That functional also gave the harmonic vibrations (by finite differences), the dipoles, the Mayer bond orders and the Hirshfeld charges, whose free atoms are spherical, spin-restricted Hartree–Fock ones.", "energies": "Single points on those structures in def2-TZVPD, with no counterpoise correction. ωB97M-V is the main method, and each molecule has the spin that is lowest in it. Open shells are unrestricted, and so is a singlet saddle, pair's complex or molecule with a partly filled d shell, where ωB97X-D3(BJ) finds that lower. Those states were tested for stability only in that functional, from which the others start. The d⁰ molecules of Cr, Ru and Os were tested too, unless a doubt says otherwise, but are taken as open shells only where all four functionals prefer that by 8 kJ/mol or more, since exact exchange favours it. Other singlet molecules are restricted and untested. r²SCAN has no exact exchange, and usually puts barriers too low. Spin–orbit coupling is left out, but for the levels of free O, OH and halogen atoms, which are from separate first-order PBE0 runs in our DFT code.", "CCSD(T)": "On restricted Hartree–Fock orbitals with a frozen core, in def2-TZVPP, plus MP2's change on going to def2-QZVPP. It isn't extrapolated to a complete basis. Transition metals' outer s and p shells, and the d shells of Ga to Br and In to I, are correlated in these valence bases with no counterpoise correction, which overbinds their saddles and complexes (by up to 26 kJ/mol, or 39%, in a few tests in MP2).", "thermal_terms": "Ideal gases at 1 bar, of rigid rotors with unscaled harmonic vibrations, each in one conformer. The entropy of modes under about 100 cm⁻¹ is damped by Grimme's formula. All the methods share these terms.", "rates": "Transition-state theory from the free reactants over each saddle, with Eckart's tunnelling. That is in series with their meeting, as hard spheres 5 Å across, and with the products' parting, by detailed balance with such a meeting (or for a single product, with its falling apart at kT/h). They're forward rates, in the limit of high pressure, with any complex in a steady state. An error of 10 kJ/mol changes one eightfold at 300 °C. The shared entropies' error can be tenfold too, and isn't in the spread."}, "known_errors": ["Against measurements on small molecules, ωB97M-V missed three of our five marks. Its reaction enthalpies are off by 7 kJ/mol on average (8%) in 27 cases with no transition metal, which passed, and by 20 (24%) in 14 with one, which missed. Its 16 rates of abstraction are off threefold on average, which passed. Its 12 other rates are off twentyfold, and their changes between like cases by 106%, which missed. The worst are its only two of transition metals: Ti(NMe2)4 with NH3 is ten million times too slow, for no known reason, and Fe(CO)4 with H2, which changes spin, 20,000 times too fast. Its 20 activation energies are off by 7 kJ/mol (42%), which missed. In that order CCSD(T), which lacks that Ti case, is off by 6%, 16%, elevenfold, eightfold and 21%. Four more cases have no calculated rate. Nearly all the rates are of silanes and germanes, and none is of Mo, W, Ru, Rh or Ir, nor of an exchange between centres, a silylation, an addition to an oxo or a transfer of O.", "In 47 random cases with a rate, most of them small, a separate search from other random starts gave one over ten times higher in 1 (2%), by 300,000 times, and over ten times lower in 2.", "DFT refines only the potential's lowest saddle for a stage, unless that fails. "], "molecules": {"NiCl2": {"spin": "triplet", "reacting_bonds": ["Ni–Cl 2.07 Å, order 1.15"], "charges_e": ["Ni +0.41"], "dipole_D": 0.01, "symmetry_number": 2}, "SiH3": {"spin": "doublet", "dipole_D": 0.01, "symmetry_number": 3}, "NiCl": {"spin": "doublet", "charges_e": ["Ni +0.33"], "dipole_D": 5.6, "symmetry_number": 1}, "SiH3Cl": {"spin": "singlet", "reacting_bonds": ["Si–Cl 2.05 Å, order 1.13"], "charges_e": ["Si +0.34"], "dipole_D": 1.34, "symmetry_number": 3}}, "reaction_enthalpy_at_298_K_kJ_mol": {"ωB97M-V": -114.7, "PW6B95-D3(BJ)": -103.3, "PBE0-D3(BJ)": -87.0, "r²SCAN-D4": -42.0, "CCSD(T)": -90.7, "range": "72.7 kJ/mol, 83% of their mean size", "signs": "agree"}, "of_which_zero_point_kJ_mol": 9.5, "reaction_entropy_at_298_K_J_mol_K": -8.1, "ωB97M-V_reaction_free_energy_at_1_bar_kJ_mol": {"100 °C": -112.1, "200 °C": -111.7, "300 °C": -111.4, "400 °C": -111.1}, "paths": [{"whole_spin": "doublet", "tries": 100, "path": "The lowest found. A lower one may exist.", "stages": [{"no_barrier": "On the potential the free reactants can fall together into an intermediate with both the old and the new bonds with no barrier. ωB97X-D3(BJ) single points at 17 places on that approach, from +1 to -231 kJ/mol over those molecules in their lowest spins, show none over 4 kJ/mol, though one between two of them wouldn't show, and that functional and basis tend to bind more than ωB97M-V does."}, {"no_barrier": "On the potential the free products can fall together into an intermediate with both the old and the new bonds with no barrier. ωB97X-D3(BJ) single points at 15 places on that approach, from +0 to -107 kJ/mol over those molecules in their lowest spins, show none over 4 kJ/mol, though one between two of them wouldn't show, and that functional and basis tend to bind more than ωB97M-V does."}], "lowest_complexes_found": [{"what": "the products' complex", "enthalpy_over_the_free_reactants_at_298_K_kJ_mol": {"ωB97M-V": -217.3, "PW6B95-D3(BJ)": -214.4, "PBE0-D3(BJ)": -205.8, "r²SCAN-D4": -195.1, "range": "22.2 kJ/mol, 11% of their mean size", "signs": "agree"}, "entropy_at_298_K_J_mol_K": -142.6, "parting": ["Ni–Cl 3.71 Å, order 0.00"], "forming": ["Si–Cl 2.02 Å, order 1.23"], "other_bonds_between_the_two": ["Ni–Si 2.21 Å, order 0.62", "Ni–H 1.74 Å, order 0.28", "Ni–H 1.74 Å, order 0.28"], "charge_on_the_first_reactants_atoms_e": -0.3, "spin_on_them": 0.95}, {"what": "an intermediate with both the old and the new bonds", "enthalpy_over_the_free_reactants_at_298_K_kJ_mol": {"ωB97M-V": -202.2, "PW6B95-D3(BJ)": -196.3, "PBE0-D3(BJ)": -184.3, "r²SCAN-D4": -161.6, "range": "40.6 kJ/mol, 22% of their mean size", "signs": "agree"}, "entropy_at_298_K_J_mol_K": -133.2, "parting": ["Ni–Cl 2.22 Å, order 0.49"], "forming": ["Si–Cl 2.14 Å, order 0.87"], "other_bonds_between_the_two": ["Ni–Si 2.73 Å, order 0.19"], "charge_on_the_first_reactants_atoms_e": -0.22, "spin_on_them": 1.01}]}], "rates": {"no_saddle": "The methods enter only by the reaction's free energy, so their agreement says nothing of the rate's error.", "°C": [100, 200, 300, 400], "log10_rate_constant_cm3_per_molecule_and_s": {"hard spheres": [-9.4, -9.3, -9.3, -9.2]}, "ωB97M-V_log10_chance_per_collision": [0.0, 0.0, 0.0, 0.0], "ωB97M-V_limited_at_300_°C_by": "the reactants' meeting, so this is only a ceiling, and the need to line up can make the real rate far lower"}, "run_times": ["search over shapes, conformers and spins, with the learned potential OrbMol-v2, 4 runs (2 to 5 atoms): 10 to 12 s each on 4 vCPUs (AMD EPYC, Intel Xeon).", "ωB97X-D3(BJ) relaxations and vibrations, and single points in four functionals, in PySCF, 2 runs (2 to 3 atoms): 50 to 596 s each on 16 vCPUs (AMD EPYC).", "ωB97X-D3(BJ) relaxations and vibrations, and single points in four functionals, in PySCF, 2 runs (4 to 5 atoms): 22 to 37 s each on 4 vCPUs (AMD EPYC).", "search for a reaction's path, with the learned potential OrbMol-v2 (7 atoms): 96 s on 16 vCPUs (AMD EPYC).", "ωB97X-D3(BJ) single points along a path, in PySCF, 2 runs (7 atoms): 822 to 1,269 s each on 8 vCPUs (AMD EPYC, Intel Xeon).", "ωB97X-D3(BJ) relaxation of a complex, its vibrations, and single points in four functionals, in PySCF, 3 runs (7 atoms): 449 to 619 s each on 8 vCPUs (AMD EPYC, Intel Xeon).", "CCSD(T) in a triple-zeta basis, and MP2 in that and a quadruple-zeta one, in PySCF (3 atoms): 410 s on 8 vCPUs (AMD EPYC).", "CCSD(T) in a triple-zeta basis, and MP2 in that and a quadruple-zeta one, in PySCF, 3 runs (2 to 5 atoms): 16 to 220 s each on 4 vCPUs (AMD EPYC)."]}